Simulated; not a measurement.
{"series": "Adsorption of substituted benzenes on hydroxylated monoclinic ZrO₂(-111), with 4.5 bridging OH per nm²", "what_changes": "the substituent", "about": "These values are gathered from the members' own records, and the series may have further members that aren't given here. A pair of members is compared in the methods that have both. The methods disagree on it if two put it in opposite orders, each by more than any stated margin, and it's otherwise too close to tell if one is within that margin. Signs are counted likewise. A percentage is null where the mean size is within the margin. Agreement between methods doesn't show that they're right.", "quantities": [{"quantity": "adsorption energy, in eV", "methods_and_checks": ["Plane-wave PAW DFT, with one adsorbate in a periodic slab's cell. A learned potential proposed the poses, r²SCAN+rVV10 relaxed the best, and the other functionals took its lowest structure, which they relaxed again on metals and left as it was elsewhere, so another form may be lower in them. Each value is for the lowest structure found in which the adsorbate stays whole, counted from the clean slab and the free adsorbate, and is negative for binding. A member that reacted in every start, or in effect in its lowest structure, is missing. Reactions weren't searched for and no barrier was calculated, so a member with no remark on a lower product may be only metastable too. Members can also differ in their cell, as each one's coverage shows, and unlike surfaces in their slab's thickness and in how fully they're ended."], "members": [{"member": "C6H6", "note": "0.8 per nm²; C partly bonded to the surface's Zr at 3.05 Å; its class is unchecked against measurements", "r²SCAN+rVV10": -0.78, "rev-vdW-DF2": -0.63, "RPBE-D3": -0.74, "HSE06-D3": -0.92, "ωB97M-V": -0.85}, {"member": "aniline", "note": "0.8 per nm²; N bonded to the surface's Zr at 2.44 Å, hydrogen-bonded, with 1 Zr–O bond of the slab opened; its class is unchecked against measurements", "r²SCAN+rVV10": -1.47, "rev-vdW-DF2": -1.28, "RPBE-D3": -1.35, "HSE06-D3": -1.72, "ωB97M-V": -1.59}, {"member": "phenol", "note": "0.8 per nm²; O bonded to the surface's Zr at 2.42 Å, hydrogen-bonded, with 1 Zr–O bond of the slab opened; the search also met a lower product of a reaction, at -1.87 eV in r²SCAN+rVV10; its class is unchecked against measurements", "r²SCAN+rVV10": -1.58, "rev-vdW-DF2": -1.43, "RPBE-D3": -1.44, "HSE06-D3": -1.72, "ωB97M-V": -1.6}, {"member": "PhSH", "note": "0.8 per nm²; S bonded to the surface's Zr at 2.92 Å; the search also met a lower product of a reaction, at -1.54 eV in r²SCAN+rVV10; its class is unchecked against measurements", "r²SCAN+rVV10": -1.11, "rev-vdW-DF2": -0.94, "RPBE-D3": -0.99, "HSE06-D3": -1.3, "ωB97M-V": -1.19}, {"member": "benzaldehyde", "note": "0.8 per nm²; O bonded to the surface's Zr at 2.08 Å, with 1 Zr–O bond of the slab opened; its class is unchecked against measurements", "r²SCAN+rVV10": -1.42, "rev-vdW-DF2": -1.15, "RPBE-D3": -1.01, "HSE06-D3": -1.64, "ωB97M-V": -1.52}], "agreement": {"margin": 0.05, "all methods": {"on_each_member's_sign": {"agree": 5, "disagree": 0}, "on_each_pair's_order": {"agree": 7, "disagree": 0, "too_close_to_tell": 3}}, "rev-vdW-DF2 against r²SCAN+rVV10": {"on_each_member's_sign": {"agree": 5, "disagree": 0}, "on_each_pair's_order": {"agree": 9, "disagree": 0, "too_close_to_tell": 1}, "mean_difference": 0.186, "mean_absolute_difference_as_percent_of_the_mean_size": 14.6, "mean_absolute_difference_in_changes_between_members_as_percent_of_their_mean_size": 14.3}, "RPBE-D3 against r²SCAN+rVV10": {"on_each_member's_sign": {"agree": 5, "disagree": 0}, "on_each_pair's_order": {"agree": 8, "disagree": 0, "too_close_to_tell": 2}, "mean_difference": 0.166, "mean_absolute_difference_as_percent_of_the_mean_size": 13.1, "mean_absolute_difference_in_changes_between_members_as_percent_of_their_mean_size": 38.8}, "HSE06-D3 against r²SCAN+rVV10": {"on_each_member's_sign": {"agree": 5, "disagree": 0}, "on_each_pair's_order": {"agree": 8, "disagree": 0, "too_close_to_tell": 2}, "mean_difference": -0.188, "mean_absolute_difference_as_percent_of_the_mean_size": 14.8, "mean_absolute_difference_in_changes_between_members_as_percent_of_their_mean_size": 15.3}, "ωB97M-V against r²SCAN+rVV10": {"on_each_member's_sign": {"agree": 5, "disagree": 0}, "on_each_pair's_order": {"agree": 8, "disagree": 0, "too_close_to_tell": 2}, "mean_difference": -0.078, "mean_absolute_difference_as_percent_of_the_mean_size": 6.1, "mean_absolute_difference_in_changes_between_members_as_percent_of_their_mean_size": 11.7}}}]}